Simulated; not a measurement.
{"series": "Adsorption of NHx on bare β-Si₃N₄(10-10)", "what_changes": "the number of H", "about": "These values are gathered from the members' own records, and the series may have further members that aren't given here. A pair of members is compared in the methods that have both. The methods disagree on it if two put it in opposite orders, each by more than any stated margin, and it's otherwise too close to tell if one is within that margin. Signs are counted likewise. A percentage is null where the mean size is within the margin. Agreement between methods doesn't show that they're right.", "quantities": [{"quantity": "adsorption energy, in eV", "methods_and_checks": ["Plane-wave PAW DFT, with one adsorbate in a periodic slab's cell. A learned potential proposed the poses, r²SCAN+rVV10 relaxed the best, and the other functionals took its lowest structure, which they relaxed again on metals and left as it was elsewhere, so another form may be lower in them. Each value is for the lowest structure found in which the adsorbate stays whole, counted from the clean slab and the free adsorbate, and is negative for binding. A member that reacted in every start, or in effect in its lowest structure, is missing. Reactions weren't searched for and no barrier was calculated, so a member with no remark on a lower product may be only metastable too. Members can also differ in their cell, as each one's coverage shows, and unlike surfaces in their slab's thickness and in how fully they're ended."], "members": [{"member": "N", "note": "0.8 per nm²; N bonded to the surface's Si at 1.75 Å, with 2 Si–N bonds of the slab opened; its class is unchecked against measurements", "r²SCAN+rVV10": -4.2, "rev-vdW-DF2": -4.41, "RPBE-D3": -4.3, "HSE06-D3": -3.69, "ωB97M-V": -3.26}, {"member": "NH2", "note": "0.8 per nm²; N bonded to the surface's Si at 1.69 Å, with 1 Si–N bond of the slab opened; its class is unchecked against measurements", "r²SCAN+rVV10": -4.75, "rev-vdW-DF2": -4.79, "RPBE-D3": -4.56, "HSE06-D3": -4.44, "ωB97M-V": -4.28}, {"member": "NH3", "note": "0.8 per nm²; N bonded to the surface's Si at 1.90 Å; its class is unchecked against measurements", "r²SCAN+rVV10": -2.19, "rev-vdW-DF2": -2.04, "RPBE-D3": -1.92, "HSE06-D3": -2.21, "ωB97M-V": -2.18}], "agreement": {"margin": 0.05, "all methods": {"on_each_member's_sign": {"agree": 3, "disagree": 0}, "on_each_pair's_order": {"agree": 3, "disagree": 0}}, "rev-vdW-DF2 against r²SCAN+rVV10": {"on_each_member's_sign": {"agree": 3, "disagree": 0}, "on_each_pair's_order": {"agree": 3, "disagree": 0}, "mean_difference": -0.0333, "mean_absolute_difference_as_percent_of_the_mean_size": 3.6, "mean_absolute_difference_in_changes_between_members_as_percent_of_their_mean_size": 14.1}, "RPBE-D3 against r²SCAN+rVV10": {"on_each_member's_sign": {"agree": 3, "disagree": 0}, "on_each_pair's_order": {"agree": 3, "disagree": 0}, "mean_difference": 0.12, "mean_absolute_difference_as_percent_of_the_mean_size": 5.0, "mean_absolute_difference_in_changes_between_members_as_percent_of_their_mean_size": 14.5}, "HSE06-D3 against r²SCAN+rVV10": {"on_each_member's_sign": {"agree": 3, "disagree": 0}, "on_each_pair's_order": {"agree": 3, "disagree": 0}, "mean_difference": 0.267, "mean_absolute_difference_as_percent_of_the_mean_size": 7.5, "mean_absolute_difference_in_changes_between_members_as_percent_of_their_mean_size": 20.7}, "ωB97M-V against r²SCAN+rVV10": {"on_each_member's_sign": {"agree": 3, "disagree": 0}, "on_each_pair's_order": {"agree": 3, "disagree": 0}, "mean_difference": 0.473, "mean_absolute_difference_as_percent_of_the_mean_size": 12.7, "mean_absolute_difference_in_changes_between_members_as_percent_of_their_mean_size": 36.3}}}]}